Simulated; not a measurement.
{"title": "Ordered monolayers of R–SH (R = ethyl) on bare Ta(110)", "method": "Plane-wave PAW DFT in VASP 6.6.1, at 0 K with no vibrations. rev-vdW-DF2 relaxed the structures, and r²SCAN+rVV10, optB88-vdW and BEEF-vdW are single points on those. The three vdW-DFs use VASP's recommended PAW datasets at 500 eV, and r²SCAN+rVV10 harder ones at 600 eV. The single points have real-space projectors, a dipole correction and on a metal a finer mesh of k-points than the relaxations. Smearing is Gaussian, of 0.15 eV on a metal and otherwise 0.03, and energies are extrapolated to none. At each density, rigid molecules with extended chains were packed from random starts, the learned potential PET-MAD-S with D3 relaxed and varied the best of those, and DFT relaxed the lowest few. The free molecule is the lowest of up to four conformers, with its chain extended.", "known_errors": "This kind of calculation missed our marks against measured monolayers, each of which was compared at its measured density, or else at the one with the lowest energy per molecule. For 33 layers the change of work function was off by 0.5 to 0.6 eV (69 to 87%, by the functional), mostly too negative, which is about as poor as guessing one value. Only 8 of those were measured from a clean face, and there rev-vdW-DF2 was off by 0.4 eV (56%). The tilts of 22 were off by 23° (109%), mostly too large. The thicknesses of 13 were off by 18%, and the densities of 18 by 19%, both mostly too small. The energies are unchecked. A second, harder search of 55 random layers found a packing over 0.1 eV lower for 3 of them, by up to 0.3 eV (16%). It moved their changes of work function, which depend strongly on the packing, by about 0.14 eV (12%) on average, and by up to 1.6 eV. Finer k-points moved 16 layers' energies by at most 0.02 eV (0.3% on average). The layer is a perfect crystal with at most three molecules in its cell, on a flat face. So small a cell can space the heads unevenly, which overstates a layer's crowding. A real layer has disordered chains, domains and pinholes, and may rebuild the face, as thiolates do on Cu, Ag and Au by binding adatoms. The search started from the stated form of the head, with acidic protons free to move, so another form may be lower. No barrier to forming the layer, or to its falling apart, was calculated. The energies leave out the entropy that a gas loses on binding, and any solvent, so they don't by themselves say which density forms. ", "face": {"name": "bare Ta(110)", "made": "The slab was cut from the bulk crystal, with 4 atomic layers. The lowest 2 are held at the bulk's places. It keeps the lattice constants of r²SCAN+rVV10, and was relaxed again in each layer's own cell."}, "molecule": {"formula": "C₂H₆S", "smiles": "SCC", "R": "ethyl"}, "equation": "R–SH → RS* + ½ H₂", "notation": "* marks what is on the face, and a negative energy is downhill from the clean face and the gas. A tilt is from the face's normal, and the thickness runs from the clean face's highest atom to each molecule's highest, both other than H, and is averaged over the cell's molecules. The change of work function is that of the vacuum level over the face, against that under the slab.", "layers": [{"molecules_per_nm²": 5.21, "area_per_molecule_Å²": 19.2, "molecules_in_the_cell": 2, "k_points": "6×8", "energy_of_the_equation_per_molecule_eV": {"rev-vdW-DF2": -2.74, "r²SCAN+rVV10": -3.02, "optB88-vdW": -2.72, "BEEF-vdW": -2.36}, "energy_per_area_in_rev-vdW-DF2_eV_per_nm²": -14.3, "change_of_work_function_eV": {"rev-vdW-DF2": -2.47, "r²SCAN+rVV10": -2.7, "optB88-vdW": -2.44, "BEEF-vdW": -2.37}, "work_function_of_the_clean_slab_eV": {"rev-vdW-DF2": 5.01, "r²SCAN+rVV10": 5.02, "optB88-vdW": 4.99, "BEEF-vdW": 5.01}, "thickness_Å": 3.9, "each_molecule's_bonds_to_the_face_Å": ["S–Ta 2.45, S–Ta 2.49, S–Ta 2.51", "S–Ta 2.43, S–Ta 2.43, S–Ta 2.65, S–Ta 2.74"], "packings_relaxed_with_the_potential": 71, "DFT's_other_packings_above_it_eV_per_molecule": [0.06, 0.1]}, {"molecules_per_nm²": 4.35, "area_per_molecule_Å²": 23.0, "molecules_in_the_cell": 1, "k_points": "8×10", "energy_of_the_equation_per_molecule_eV": {"rev-vdW-DF2": -2.87, "r²SCAN+rVV10": -3.16, "optB88-vdW": -2.84, "BEEF-vdW": -2.55}, "energy_per_area_in_rev-vdW-DF2_eV_per_nm²": -12.5, "change_of_work_function_eV": {"rev-vdW-DF2": -2.37, "r²SCAN+rVV10": -2.56, "optB88-vdW": -2.33, "BEEF-vdW": -2.25}, "work_function_of_the_clean_slab_eV": {"rev-vdW-DF2": 5.01, "r²SCAN+rVV10": 5.01, "optB88-vdW": 4.99, "BEEF-vdW": 5.01}, "thickness_Å": 4.0, "each_molecule's_bonds_to_the_face_Å": ["S–Ta 2.42, S–Ta 2.42, S–Ta 2.74, S–Ta 2.78"], "packings_relaxed_with_the_potential": 51, "DFT's_other_packings_above_it_eV_per_molecule": [0.0, 0.05]}, {"molecules_per_nm²": 3.72, "area_per_molecule_Å²": 26.8, "molecules_in_the_cell": 2, "k_points": "4×8", "energy_of_the_equation_per_molecule_eV": {"rev-vdW-DF2": -2.96, "r²SCAN+rVV10": -3.28, "optB88-vdW": -2.92, "BEEF-vdW": -2.65}, "energy_per_area_in_rev-vdW-DF2_eV_per_nm²": -11.0, "change_of_work_function_eV": {"rev-vdW-DF2": -2.12, "r²SCAN+rVV10": -2.3, "optB88-vdW": -2.09, "BEEF-vdW": -2.01}, "work_function_of_the_clean_slab_eV": {"rev-vdW-DF2": 5.0, "r²SCAN+rVV10": 5.01, "optB88-vdW": 4.99, "BEEF-vdW": 5.01}, "thickness_Å": 4.0, "each_molecule's_bonds_to_the_face_Å": ["S–Ta 2.42, S–Ta 2.42, S–Ta 2.69, S–Ta 2.81", "S–Ta 2.42, S–Ta 2.42, S–Ta 2.66, S–Ta 2.84"], "packings_relaxed_with_the_potential": 61, "DFT's_other_packings_above_it_eV_per_molecule": [0.04, 0.11]}], "between_the_densities": {"molecules_per_nm²_with_the_lowest_energy_per_molecule": {"rev-vdW-DF2": 3.72, "r²SCAN+rVV10": 3.72, "optB88-vdW": 3.72, "BEEF-vdW": 3.72}, "one_density_is_within_0.05_eV_of_the_lowest_in_every_method": true, "energy_of_each_added_molecule_eV": {"from 3.72 to 4.35 per nm²": {"rev-vdW-DF2": -2.3, "r²SCAN+rVV10": -2.5, "optB88-vdW": -2.4, "BEEF-vdW": -2.0}, "from 4.35 to 5.21 per nm²": {"rev-vdW-DF2": -2.1, "r²SCAN+rVV10": -2.3, "optB88-vdW": -2.1, "BEEF-vdW": -1.4}}, "note": "An added molecule's energy is a small difference between two layers, which magnifies their errors several times."}, "structure_of_one_layer": {"molecules_per_nm²": 4.35, "cell_Å": [[4.754, 2.689, 0.0], [-3.803, 2.689, 0.0], [0.0, 0.0, 30.0]], "atoms_Å": ["Ta 0.95 1.34 1.00 held", "Ta 1.90 2.69 3.33 held", "Ta -1.88 1.38 5.64", "Ta -0.95 2.69 8.08", "Ta 0.00 4.03 1.00 held", "Ta 0.00 0.00 3.33 held", "Ta 0.95 1.34 5.68", "Ta 1.97 2.79 7.91", "Ta -1.90 1.34 1.00 held", "Ta -0.95 2.69 3.33 held", "Ta -0.02 4.00 5.63", "Ta -0.07 -0.10 7.91", "S 0.97 1.33 9.57", "C 1.01 1.25 11.43", "C 0.76 -0.17 11.91", "H 2.01 1.63 11.71", "H 0.25 1.96 11.78", "H -0.23 -0.52 11.58", "H 0.80 -0.21 13.01", "H 1.51 -0.87 11.50"]}, "run_times": ["rev-vdW-DF2 relaxation of a molecule in VASP, with the learned potential PET-MAD-S choosing the steps, 3 runs (2 to 9 atoms): 160 to 535 s each on 8 vCPUs (AMD EPYC, Intel Xeon).", "single points of a molecule in VASP, in rev-vdW-DF2, optB88-vdW, BEEF-vdW, 2 runs (2 to 9 atoms): 206 to 409 s each on 8 vCPUs (AMD EPYC).", "single points of a molecule in VASP, in r²SCAN+rVV10, 2 runs (2 to 9 atoms): 183 to 461 s each on 8 vCPUs (AMD EPYC).", "search over packings with the learned potential PET-MAD-S and D3, 2 runs (36 to 44 atoms): 142 to 258 s each on 32 vCPUs (AMD EPYC, Intel Xeon).", "rev-vdW-DF2 relaxation in VASP, with the learned potential PET-MAD-S choosing the steps, 18 runs (12 to 44 atoms): 497 to 2,511 s each on 16 vCPUs (AMD EPYC, Intel Xeon).", "single points in VASP, in rev-vdW-DF2, optB88-vdW, BEEF-vdW, 12 runs (12 to 44 atoms): 1,096 to 5,181 s each on 16 vCPUs (AMD EPYC, Intel Xeon).", "single points in VASP, in r²SCAN+rVV10, 6 runs (12 to 44 atoms): 1,169 to 3,853 s each on 32 vCPUs (AMD EPYC, Intel Xeon).", "single points in VASP, in rev-vdW-DF2, with spin, 3 runs (20 to 44 atoms): 531 to 1,423 s each on 16 vCPUs (AMD EPYC).", "search over packings with the learned potential PET-MAD-S and D3 (20 atoms): 179 s on 16 vCPUs (AMD EPYC)."]}